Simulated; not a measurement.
{"material": "amorphous Ge₂₂Si₁₅Se₆₃", "family": "chalcogenide glasses", "design": {"Ge": 22, "As": 0, "Sb": 0, "Si": 15, "Ga": 0, "chalcogens": {"Se": 100}}, "nominal_atomic_percent": {"Ge": 22, "Si": 15, "Se": 63.0}, "method": "One small cell of this glass, which a learned potential quenched from the melt. r²SCAN-D3 in the DFT code relaxed the atoms without spin, in a cell whose volume the potential had set, and HSE06 was run on the result. A gap lies between a cell's highest filled and lowest empty levels at Γ. The gap without tail states leaves about four orbitals per hundred atoms out of each band. The formation energy is from the elements' crystals, with no correction. The quench is many orders of magnitude faster than any real melt's, and the glass has no hydrogen or pores, so a deposited film may be denser or lighter. This composition may crystallise or unmix when it is really melted. In tests r²SCAN-D3 lowered the potential's resting cells by 20 to 75 meV/atom, so the potential's structures are approximate.", "check_against_measurements": "None of these values has been checked against measurements.", "atoms_in_the_cell": {"Ge": 18, "Se": 51, "Si": 12}, "shows_crystalline_order": false, "formation_energy_ev_per_atom": -0.267, "r2scan_gap_ev": 0.644, "r2scan_gap_without_tail_states_ev": 1.611, "hse06_gap_ev": 1.111, "hse06_gap_without_tail_states_ev": 2.121, "relaxation": {"converged": true, "steps": 28, "energy_change_ev": -1.653, "largest_force_left_ev_per_angstrom": 0.026}, "structure_from_the_learned_potential": {"cubic_cell_side_angstrom": 13.606, "positions_angstrom": {"Ge": [[3.81, 12.536, 11.198], [0.359, 4.069, 5.039], [5.254, 4.178, 12.467], [7.543, 12.054, 3.645], [11.22, 11.411, 2.781], [13.548, 10.806, 5.584], [10.091, 0.852, 9.671], [9.521, 0.554, 1.567], [12.8, 13.441, 0.293], [10.027, 8.385, 3.788], [1.158, 10.243, 2.342], [13.01, 1.944, 2.104], [10.89, 3.808, 7.785], [10.826, 6.849, 6.396], [4.793, 4.603, 7.353], [12.589, 0.754, 9.952], [13.009, 11.256, 8.758], [13.242, 8.198, 8.607]], "Se": [[6.368, 1.453, 8.968], [5.544, 11.069, 4.429], [8.783, 10.348, 2.504], [9.038, 12.309, 9.497], [10.453, 12.758, 13.506], [2.411, 4.801, 3.835], [7.431, 7.628, 6.389], [0.487, 12.156, 3.522], [4.027, 6.081, 11.475], [12.585, 5.029, 2.826], [0.826, 8.34, 3.732], [4.035, 6.845, 7.611], [11.108, 10.375, 5.079], [5.732, 4.235, 5.192], [10.784, 4.522, 5.556], [10.704, 0.139, 3.563], [7.214, 0.087, 1.954], [0.266, 10.327, 0.126], [1.475, 2.799, 0.954], [11.343, 8.288, 1.619], [1.148, 6.594, 0.588], [5.778, 11.33, 8.175], [4.649, 4.776, 1.258], [7.825, 6.09, 2.854], [11.311, 9.56, 8.751], [4.437, 0.53, 5.941], [9.656, 1.838, 7.553], [6.136, 12.747, 11.662], [1.328, 9.852, 8.472], [3.337, 10.226, 11.515], [12.989, 3.666, 8.926], [2.597, 13.357, 13.082], [6.052, 8.291, 0.14], [7.476, 5.285, 12.305], [11.253, 5.099, 12.379], [10.138, 5.789, 8.983], [6.696, 4.783, 8.751], [0.005, 6.918, 10.564], [8.931, 2.266, 11.228], [6.676, 8.331, 10.07], [9.853, 2.884, 1.101], [12.901, 12.802, 7.016], [13.013, 12.156, 10.921], [3.425, 10.42, 1.729], [8.132, 13.048, 5.731], [12.693, 1.863, 12.234], [2.786, 13.351, 9.202], [3.117, 3.117, 8.115], [0.284, 1.708, 4.355], [13.288, 6.942, 6.635], [4.814, 7.593, 3.595]], "Si": [[5.971, 12.451, 6.185], [10.661, 2.905, 12.555], [6.215, 6.965, 8.278], [6.061, 6.973, 11.852], [6.831, 12.878, 9.501], [5.844, 6.642, 1.757], [13.22, 7.179, 2.189], [4.264, 1.129, 8.137], [2.423, 11.092, 13.402], [6.419, 6.382, 4.686], [1.14, 4.771, 1.964], [12.02, 5.317, 10.226]]}}, "structure_relaxed_by_dft": {"cubic_cell_side_angstrom": 13.606, "positions_angstrom": {"Ge": [[3.78, 12.312, 11.117], [0.58, 3.993, 5.288], [5.211, 4.161, 12.471], [7.631, 12.117, 3.494], [11.358, 11.346, 2.642], [13.417, 11.115, 5.632], [10.179, 0.961, 9.802], [9.746, 0.499, 1.51], [13.051, 13.454, 0.059], [10.024, 8.319, 3.793], [1.475, 10.069, 2.526], [13.056, 1.655, 1.995], [10.519, 4.05, 7.815], [10.373, 7.065, 6.462], [4.823, 4.568, 7.276], [12.738, 0.789, 9.852], [12.8, 11.347, 8.685], [12.975, 8.223, 8.248]], "Se": [[6.289, 1.337, 8.818], [5.518, 11.221, 4.104], [8.963, 10.316, 2.498], [9.056, 12.446, 9.481], [10.682, 12.779, 13.439], [2.604, 4.612, 4.03], [7.273, 7.682, 6.539], [1.319, 11.943, 4.016], [3.962, 6.209, 11.64], [12.707, 5.088, 3.305], [0.764, 8.418, 4.076], [3.896, 6.756, 7.527], [11.239, 10.419, 5.071], [5.94, 4.215, 5.212], [10.119, 4.736, 5.63], [10.683, 13.559, 3.566], [7.408, 0.042, 1.661], [0.294, 10.307, 0.448], [1.192, 2.958, 0.954], [11.332, 8.07, 1.689], [1.186, 6.626, 0.94], [5.85, 11.236, 7.903], [4.971, 4.734, 1.32], [7.959, 6.22, 3.041], [11.112, 9.662, 8.568], [4.227, 0.394, 5.874], [9.469, 1.991, 7.757], [6.114, 12.345, 11.433], [0.991, 9.976, 7.655], [3.002, 10.051, 11.29], [12.664, 3.841, 8.914], [2.879, 13.058, 13.18], [6.341, 8.304, 0.22], [7.451, 5.303, 12.11], [11.539, 5.22, 12.449], [9.897, 5.983, 9.179], [6.499, 4.78, 8.939], [13.491, 7.247, 10.363], [9.103, 2.283, 11.53], [6.555, 8.408, 10.065], [10.566, 2.833, 1.268], [12.897, 13.031, 7.005], [13.031, 12.068, 10.848], [3.597, 9.9, 1.5], [8.07, 13.187, 5.548], [12.938, 1.897, 12.067], [2.712, 13.378, 9.271], [3.095, 3.082, 7.984], [13.251, 1.906, 4.329], [12.902, 6.732, 6.51], [4.841, 7.552, 3.636]], "Si": [[5.925, 12.469, 5.968], [10.955, 2.996, 12.577], [6.033, 6.944, 8.398], [6.019, 7.006, 11.897], [6.81, 12.769, 9.316], [5.956, 6.673, 1.806], [13.246, 7.186, 2.506], [4.173, 1.06, 8.042], [2.436, 10.81, 13.36], [6.448, 6.41, 4.781], [1.212, 4.756, 2.298], [11.924, 5.572, 10.217]]}}, "run_times": ["a learned potential's quench at 0.5 K/ps in LAMMPS, 4 melts to a run, 4 runs (400 atoms): 4,178 to 6,254 s each on 4 vCPUs (AMD EPYC, Intel Xeon).", "a learned potential's quench of 6 small cells in LAMMPS (81 atoms): 227 s on 4 vCPUs (AMD EPYC).", "r²SCAN-D3 relaxation, 6 runs (79 to 81 atoms): 141 to 461 s each on 16 vCPUs (AMD EPYC, Intel Xeon).", "r²SCAN-D3 single point, 6 runs (79 to 81 atoms): 10 to 40 s each on 16 vCPUs (AMD EPYC).", "HSE06 single point, 6 runs (79 to 81 atoms): 32 to 104 s each on 16 vCPUs (AMD EPYC, Intel Xeon)."]}